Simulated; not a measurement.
{"formula": "BaSbS2F", "space_group": "P-1", "property": "band gap", "method": {"name": "HSE06, without phonons or spin–orbit coupling, but for the values that name the coupling", "program": "dft", "known_error": "In our tests on 150 semiconductors to which it gave 1 to 4 eV, HSE06 missed the measured gap by 0.3 eV on average, and was up to about 1 eV too narrow in ionic ones."}, "notes": ["HSE06's band edges were sought on its k-mesh, at points where the ground state's bands lie at or near their edges, and where its own levels pointed to a narrower gap. So a place that symmetry doesn't fix is usually taken from those bands, and is only rough.", "The change that spin–orbit coupling makes to the gap is from HSE06 made self-consistent with it.", "Coordinates of k are in the reciprocal axes of the conventional cell."], "values": {"band_gap_eV": 2.48, "gap_type": "indirect", "valence_top_at": "near k = (0.21, 0.21, 0)", "conduction_bottom_at": "zone-boundary point k = (0, 0.5, 0)", "least_direct_gap_eV": 2.58, "least_direct_gap_at": "zone-boundary point k = (0, 0.5, 0)", "band_gap_with_spin_orbit_eV": 2.45, "least_direct_gap_with_spin_orbit_eV": 2.55}, "structure": {"cell": {"a": 6.045, "b": 6.194, "c": 13.457, "alpha": 85.16, "beta": 85.74, "gamma": 89.75}, "sites": [["Ba", "2i", 0.2292, 0.4756, 0.114], ["Ba", "2i", 0.2707, 0.0167, 0.8872], ["Sb", "2i", 0.2359, 0.9694, 0.373], ["Sb", "2i", 0.2686, 0.6163, 0.6259], ["S", "2i", 0.1485, 0.361, 0.3804], ["S", "2i", 0.2156, 0.9569, 0.1981], ["S", "2i", 0.2841, 0.5282, 0.8001], ["S", "2i", 0.3454, 1.012, 0.628], ["F", "2i", -0.0001, 0.7504, 0.0013], ["F", "2i", 0.4999, 0.2532, 0.9983]], "relaxed_in": "r²SCAN+rVV10", "starting_structure": "a guess, made by putting other elements into another crystal's structure, and relaxing or resizing it with learned potentials"}, "ground_state": {"method": "r²SCAN+rVV10", "program": "dft", "energy_above_hull_meV_per_atom": 0, "band_gap_eV": 1.92, "band_gap_with_spin_orbit_eV": 1.9, "magnetic_order": "none"}, "run_times": {"this_property": ["HSE06 single point with band energies (20 atoms, 24 k-points, bands at 8 k-points): 43 s on 32 vCPUs (AMD EPYC).", "HSE06 single point with band energies (20 atoms, 9 k-points, bands at 2 k-points): 22 s on 16 vCPUs (AMD EPYC).", "HSE06+SOC single point with band energies (20 atoms, 9 k-points, bands at 2 k-points): 92 s on 32 vCPUs (AMD EPYC).", "Together these used 78 vCPU-minutes."]}}